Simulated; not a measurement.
{"series": "Pairs of a vacancy of As with a defect on a site of Ga in zinc-blende GaAs, at the charge +2", "what_changes": "the partner", "about": "These values are gathered from the members' own records, and the series may have further members that aren't given here. A pair of members is compared in the methods that have both. The methods disagree on it if two put it in opposite orders, each by more than any stated margin, and it's otherwise too close to tell if one is within that margin. Signs are counted likewise. A percentage is null where the mean size is within the margin. Agreement between methods doesn't show that they're right.", "quantities": [{"quantity": "the relaxation volume with the Fermi level tied to the conduction band's edge, in Å³", "methods_and_checks": ["Plane-wave PAW DFT, from supercells' stresses, with each method on its own lattice. Against measurements, and as a share of their mean size, HSE06 missed the volumes of 12 dopants in Si, Ge, GaAs and diamond by 20% on average, the pressure shifts of 16 levels in Si, Ge, GaAs and InP by 19%, and the traceless dipoles of 6 defects in Si and diamond by 26%, with every clear sign right. Most of those levels' shifts are largely the band's own. No other host was checked, and so no oxide or nitride."], "members": [{"member": "Be on a site of Ga", "HSE06": 48.7, "DD-r²SCAN": 47.1, "r²SCAN": 46.2}, {"member": "Si on a site of Ga", "note": "In the search this pair lay above its separated parts at every Fermi level, so it isn't bound, and would last only while they can't move.", "HSE06": 42.4, "DD-r²SCAN": 40.5, "r²SCAN": 39.4}, {"member": "Sn on a site of Ga", "HSE06": 48.6, "DD-r²SCAN": 46.7, "r²SCAN": 45.7}, {"member": "Zn on a site of Ga", "HSE06": 58.6, "DD-r²SCAN": 56.1, "r²SCAN": 55.2}], "agreement": {"margin": 0.7, "all methods": {"on_each_member's_sign": {"agree": 4, "disagree": 0}, "on_each_pair's_order": {"agree": 5, "disagree": 0, "too_close_to_tell": 1}}, "DD-r²SCAN against HSE06": {"on_each_member's_sign": {"agree": 4, "disagree": 0}, "on_each_pair's_order": {"agree": 5, "disagree": 0, "too_close_to_tell": 1}, "mean_difference": -1.97, "mean_absolute_difference_as_percent_of_the_mean_size": 4.0, "mean_absolute_difference_in_changes_between_members_as_percent_of_their_mean_size": 5.5}, "r²SCAN against HSE06": {"on_each_member's_sign": {"agree": 4, "disagree": 0}, "on_each_pair's_order": {"agree": 5, "disagree": 0, "too_close_to_tell": 1}, "mean_difference": -2.95, "mean_absolute_difference_as_percent_of_the_mean_size": 6.0, "mean_absolute_difference_in_changes_between_members_as_percent_of_their_mean_size": 5.7}}}]}